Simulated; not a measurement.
{"formula": "CuInAt4", "space_group": "I-4", "property": "Bader charges", "method": {"name": "r²SCAN+rVV10, with Bader's analysis of the density", "program": "our DFT code", "known_error": "In our tests on over 100 crystals, our DFT code's and VASP's mean charges of an element differed by 0.01 e in the median, and by about 0.3 e at most, in perchlorates, where our DFT code's match a calculation with all the electrons."}, "notes": ["A Bader charge is not an oxidation state: in a salt it's usually smaller, and in an alloy it also counts how the atoms share the space.", "Our own script averages the atoms' charges, and gives any maximum of the density on a bond between two like atoms of a non-metal or metalloid to those atoms.", "The values leave out spin–orbit coupling.", "The remaining notes are on the crystal's structure and ground state.", "Nearly all the compounds of At from which the hull is built are copies of like elements' compounds, so a missing competing phase is likelier than usual.", "Spin–orbit coupling, left out unless a result names it, is strong in At. In our r²SCAN tests it raised four astatides' formation energies by 0.2 eV per At atom, lowered KAtF₄'s by as much, and narrowed the astatides' gaps by up to 0.9 eV.", "The ground state's two gaps alone don't show whether spin–orbit coupling has inverted the bands.", "With spin–orbit coupling a gap in r²SCAN+rVV10 is usually too narrow, unless the bands are inverted, so it needn't be nearer the real one than the gap without."], "caution": "The crystal's structure or ground state is in some doubt; see the notes after the results.", "values": {"mean_charges_e": {"Cu": 0.28, "In": 0.92, "At": -0.3}, "mean_basin_volumes_Å3": {"Cu": 18.0, "In": 24.2, "At": 49.8}}, "structure": {"cell": {"a": 6.282, "c": 12.231}, "sites": [["Cu", "2a", 0, 0, 0], ["In", "2c", 0, 0.5, 0.25], ["At", "8g", 0.2407, 0.2689, 0.8825]], "relaxed_in": "r²SCAN+rVV10", "starting_structure": "a guess, made by putting other elements into another crystal's structure, with its cell estimated from like compounds, by learned potentials and a fit to DFT's volumes"}, "ground_state": {"method": "r²SCAN+rVV10", "program": "our DFT code", "energy_above_hull_meV_per_atom": 0, "magnetic_order": "none"}, "notes_on_the_results": {"notes": ["The remaining notes are on the crystal's structure and ground state.", "At its size, the gap in r²SCAN+rVV10 is typically 20 to 40% too narrow, by our tests, and can be under half the real one."]}, "run_times": {"this_property": ["Our DFT code, r²SCAN+rVV10 single point with Bader charges (6 atoms, 144 k-points): 31 s on 4 vCPUs (AMD EPYC)."]}}